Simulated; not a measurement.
{"material": "P6₃/mmc Pm(0001) on P-42₁m BaSe₃(100)", "family": "metals on semiconductors and insulators", "design": {"substrate": "BaSe3", "film": "Pm", "fit": 1}, "method": "Our DFT code. r²SCAN+rVV10 with PAW at 480 eV and a dipole correction, on two stoichiometric slabs that meet at one interface, in vacuum. A metal's slab is about 12 Å thick, and another's about 18 to 22 Å, or less in the densest crystals. The learned potential PET-MAD, with D3, thins the strained film, relaxes each slab's far face, and searches the placings of a few stored endings. It moves a magnetic metal, and some other magnets, only as a whole, and those thin as a usual metal does. For up to three pairs of endings, DFT then relaxes up to 6 Å on each side of the interface, with the rest of the film rigid, and the same atoms of each slab alone. The values are those of the pair with the highest work of separation less the cost of its two cuts, which is the potential's less what the bare slabs gain in DFT. Band edges are the unstrained bulk crystals' in HSE06, plus spin–orbit shifts from r²SCAN in VASP where an element is as heavy as Cu (in a magnet, only with Se, Br, Te or I). They are lined up by the atoms' potentials in each slab's middle, and followed to the interface along any field there. Where a metal's carriers enter r²SCAN's own bands, they are read just behind the relaxed atoms. The crystals were relaxed once beforehand in VASP's r²SCAN+rVV10, and PET-MAD ranked their faces.", "check_against_measurements": {"summary": "The barriers were compared with published measurements on 249 pairs, whatever face was measured and with a pair's two barriers related by its measured gap, and were 0.45 eV off for electrons and 0.53 for holes (root mean square), with the largest misses on wide gaps. Their differences between two substrates under one metal beat predicting none, though for electrons only narrowly without the gaps of over 5 eV, but those between two metals on one substrate didn't: they were 0.44 eV off against 0.38, though 70% of those measured at 0.2 eV or more had the right sign. The works were compared with those of 62 pairs, mostly from liquid drops on ceramics or glass and then raised by 28% (the median by which the solid metals' calculated surface energies exceed their liquids' measured surface tensions), and were 0.76 J/m² too high on average, most of all on nitrides, SiC and diamond, and their differences were worse than predicting none (1.04 against 0.54 J/m²). The dipole is unchecked. Where two metals' barriers were calculated to differ by 0.65 eV or more, the measured difference was typically a third of that, so a ranking of metals is the calculation's, and may not hold in real contacts. The 25 electron barriers that were calculated at 0.6 eV or less, with 1.5 eV or more for holes, were 0.5 eV too low on average. About a fifth of the library was added after this comparison: most of its magnets, ordered alloys and semimetals, every crystal of over 24 atoms, and those with Pr, Nd or a noble gas. Eleven electron barriers with those metals, seven of them Cr's, were then 0.77 eV off, or 0.43 without Cr on BN, which was 2.2 eV too low. Three more were stopped unfinished.", "properties": {"electron barrier": {"bar": "missed, with an error in a change of substrate of 0.63 eV, against a bar of 0.40 and 1.31 for predicting no change", "least_change_taken_as_resolved": "0.65 eV"}, "hole barrier": {"bar": "missed, with an error in a change of substrate of 0.80 eV, against a bar of 0.40 and 1.71 for predicting no change", "least_change_taken_as_resolved": "0.8 eV"}}, "failed": {"a barrier's change between two metals on one substrate": "an error of 0.44 eV, against a bar of 0.40 and 0.38 for predicting no change", "work of separation": "an error in a change of 1.04 J/m², against a bar of 0.45 and 0.54 for predicting no change"}}, "known_limit": "Against measurements of liquid metals on crystals with a gap, this method's works of separation did worse than predicting no change. They are those of ideal, clean faces, and can be many times the measured ones, above all on diamond, SiC and nitrides.", "no_result": "In the learned potential PET-MAD the two crystals' atoms mix at once, so the search found no abrupt interface.", "run_times": ["HSE06 band edges of a bulk crystal in our DFT code (8 atoms): 23 s on 16 vCPUs (AMD EPYC).", "r²SCAN+rVV10 potentials and edges of a bulk crystal in our DFT code (8 atoms): 6 s on 16 vCPUs (AMD EPYC)."]}